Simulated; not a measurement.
{"material": "Fm-3m Th(100) on Immm LiC(011)", "family": "metals on semiconductors and insulators", "design": {"substrate": "LiC", "film": "Th", "fit": 1}, "method": "One abrupt interface between two stoichiometric slabs in vacuum, at 0 K, with the film strained to the substrate. Indices are on the axes of each space group's standard setting. Each crystal was relaxed beforehand in r²SCAN+rVV10 in VASP. The learned potential PET-MAD ranked its faces and endings, and with D3 chose the arrangement, and but for magnetic metals and some other magnets set the film's thinning and inner displacements and each slab's far face, which DFT holds as they are. r²SCAN+rVV10 in our DFT code (PAW, 480 eV, dipole correction) relaxed up to 6 Å on each side of the interface, and the same atoms of each slab alone, for up to three pairs of endings. The values are those of the pair with the highest work of separation less the cost of its two cuts, which is the potential's less what the bare slabs gain in DFT. Band edges are those of the unstrained bulk crystals in HSE06, plus any spin–orbit shift from r²SCAN in VASP, lined up by the atoms' potentials in each slab's middle, and followed to the interface along any field there.", "check_against_measurements": {"summary": "The barriers were compared with published measurements on 249 pairs, whatever face was measured and with a pair's two barriers related by its measured gap, and were 0.45 eV off for electrons and 0.53 for holes (root mean square), with the largest misses on wide gaps. Their differences between two substrates under one metal beat predicting none, though for electrons only narrowly without the gaps of over 5 eV, but those between two metals on one substrate didn't: they were 0.44 eV off against 0.38, though 70% of those measured at 0.2 eV or more had the right sign. The works were compared with those of 62 pairs, mostly from liquid drops on ceramics or glass and then raised by 28% (the median by which the solid metals' calculated surface energies exceed their liquids' measured surface tensions), and were 0.76 J/m² too high on average, most of all on nitrides, SiC and diamond, and their differences were worse than predicting none (1.04 against 0.54 J/m²). The dipole is unchecked. Where two metals' barriers were calculated to differ by 0.65 eV or more, the measured difference was typically a third of that, so a ranking of metals is the calculation's, and may not hold in real contacts. The 25 electron barriers that were calculated at 0.6 eV or less, with 1.5 eV or more for holes, were 0.5 eV too low on average. About a fifth of the library was added after this comparison: most of its magnets, ordered alloys and semimetals, every crystal of over 24 atoms, and those with Pr, Nd or a noble gas. Eleven electron barriers with those metals, seven of them Cr's, were then 0.77 eV off, or 0.43 without Cr on BN, which was 2.2 eV too low. Three more were stopped unfinished.", "properties": {"electron barrier": {"bar": "missed, with an error in a change of substrate of 0.63 eV, against a bar of 0.40 and 1.31 for predicting no change", "least_change_taken_as_resolved": "0.65 eV"}, "hole barrier": {"bar": "missed, with an error in a change of substrate of 0.80 eV, against a bar of 0.40 and 1.71 for predicting no change", "least_change_taken_as_resolved": "0.8 eV"}}, "failed": {"a barrier's change between two metals on one substrate": "an error of 0.44 eV, against a bar of 0.40 and 0.38 for predicting no change", "work of separation": "an error in a change of 1.04 J/m², against a bar of 0.45 and 0.54 for predicting no change"}}, "known_limit": "Against measurements of liquid metals on crystals with a gap, this method's works of separation did worse than predicting no change. They are those of ideal, clean faces, and can be many times the measured ones, above all on diamond, SiC and nitrides. Our DFT code often warns that a k-mesh, which is shifted off Γ, lacks the crystal's symmetry. For 107 bulk crystals with that warning, the HSE06 gaps were within 0.1 eV of VASP's. Its effect on the slabs is untested.", "warnings": ["Nothing tests how far the two crystals would react in time, or whether this interface could be grown. Other faces, endings or oxygen contents can give very different values."], "substrate": {"formula": "LiC", "space_group": "Immm", "lattice_lengths_A": [3.582, 4.812, 5.329], "face": "(011)", "cells_in_the_ending": 1, "outer_planes_before_relaxing": "Li, C at 0.5 Å, C at 1.4 Å, Li at 1.9 Å", "on_the_relaxed_bare_face": "each element's outermost atom lies at a depth of 0.0 Å for Li and 0.4 Å for C", "hse06_gap_eV": 4.64, "r2scan_rvv10_gap_without_spin_orbit_coupling_eV": 3.68, "spin_orbit_coupling_included": false, "bare_ionisation_energy_eV": 6.16, "bare_electron_affinity_eV": 1.52}, "film": {"formula": "Th", "space_group": "Fm-3m", "lattice_lengths_A": [5.022, 5.022, 5.022], "face": "(100)", "cells_in_the_ending": 1, "outer_planes_before_relaxing": "Th, Th at 2.5 Å", "note": "The lattice lengths are the unstrained crystal's, and the bare levels the strained film's.", "bare_work_function_eV": 3.4}, "fit": "4 cells of Th(100) on 4 of LiC(011), with [01-1] along [100], in 51.4 Å² and 116 atoms; the film is strained by +1.1% and +0.9% in the plane and −0.8% along its normal", "values": {"electron_barrier_eV": 0.84, "hole_barrier_eV": 3.81, "work_of_separation_J_per_m2": 1.27, "shortest_distance_across_A": 2.58, "interface_dipole_eV": 1.05}, "standard_errors": {}, "definitions": {"electron_barrier_eV": "The substrate's conduction edge less the Fermi level.", "hole_barrier_eV": "The Fermi level less the substrate's valence edge.", "work_of_separation_J_per_m2": "The energy to part the interface into two relaxed slabs, with the film still strained.", "shortest_distance_across_A": "The shortest distance between an atom of the substrate and one of the film.", "interface_dipole_eV": "How far joining raises the film's levels against the substrate's, from where a common vacuum level puts them."}, "search": ["the learned potential PET-MAD, with D3's dispersion, relaxed 32 placings, and has a work of separation of 1.39 J/m² for this one", "LiC ends, before relaxing and in one cell of its face, in Li, C at 0.5 Å, C at 1.4 Å, Li at 1.9 Å"], "other_endings": [], "bonding": "shortest distance across 2.58 Å (Th–C, the film's atom first); contacts within 1.17 times their covalent radii and 0.7 Å of both atoms' shortest: Th–C 7.8 per nm² at 2.58 Å", "structure": {"cell_A": [[-7.164, 0.0, 0.0], [0.0, -7.18, 0.0], [0.0, 0.0, 44.8]], "symbols": "Li C C Li Li C C Li Li C C Li Li C C Li Li C C Li Li C C Li Li C C Li Li C C Li Li C C Li Li C C Li Li C C Li Li C C Li Li C C Li Li C C Li Li C C Li Li C C Li Li C C Li Li C C Li Li C C Li Li C C Li Li C C Li Li C C Li Li C C Li Li C C Li Th Th Th Th Th Th Th Th Th Th Th Th Th Th Th Th Th Th Th Th", "substrate_atoms": 96, "positions_from_the_learned_potential_A": [[-5.37, -2.34, 6.79], [-5.37, -0.25, 7.17], [-3.58, -2.96, 8.05], [-3.58, -0.82, 8.53], [-3.58, -2.72, 10.25], [-3.59, -0.57, 10.72], [-5.37, -3.32, 11.65], [-5.37, -1.18, 12.11], [-5.37, -3.08, 13.82], [-5.37, -0.94, 14.29], [-5.37, -0.1, 15.22], [-3.58, -1.55, 15.69], [-3.58, -3.44, 17.39], [-3.58, -1.3, 17.86], [-3.58, -0.46, 18.79], [-5.37, -1.91, 19.26], [-3.58, -0.22, 20.97], [-5.37, -1.67, 21.43], [-5.36, -0.85, 22.38], [-3.57, -2.27, 22.8], [-5.38, -0.61, 24.48], [-3.52, -2.03, 25.04], [-3.45, -1.32, 26.09], [-5.24, -2.74, 26.12], [-1.79, -2.34, 6.79], [-1.79, -0.25, 7.17], [-7.16, -2.96, 8.05], [-7.16, -0.82, 8.53], [-0.0, -2.72, 10.25], [-0.0, -0.57, 10.72], [-1.79, -3.32, 11.65], [-1.79, -1.18, 12.11], [-1.79, -3.08, 13.82], [-1.79, -0.94, 14.29], [-1.79, -0.1, 15.22], [-0.0, -1.55, 15.69], [-0.0, -3.44, 17.39], [-7.16, -1.3, 17.86], [0.0, -0.46, 18.79], [-1.79, -1.91, 19.26], [-0.0, -0.22, 20.97], [-1.79, -1.67, 21.43], [-1.78, -0.85, 22.38], [-7.15, -2.27, 22.8], [-1.79, -0.61, 24.48], [-7.1, -2.03, 25.04], [-7.03, -1.32, 26.08], [-1.65, -2.73, 26.13], [-3.58, -5.93, 6.79], [-3.58, -3.84, 7.17], [-1.79, -6.55, 8.05], [-1.79, -4.42, 8.53], [-1.79, -6.31, 10.25], [-1.79, -4.16, 10.72], [-3.58, -6.91, 11.65], [-3.58, -4.77, 12.11], [-3.58, -6.67, 13.82], [-3.58, -4.53, 14.29], [-3.58, -3.69, 15.22], [-1.79, -5.14, 15.69], [-1.79, -7.03, 17.39], [-1.79, -4.89, 17.86], [-1.79, -4.05, 18.79], [-3.58, -5.5, 19.26], [-1.79, -3.81, 20.97], [-3.58, -5.26, 21.43], [-3.59, -4.44, 22.38], [-1.8, -5.87, 22.8], [-3.58, -4.2, 24.48], [-1.86, -5.62, 25.04], [-1.94, -4.91, 26.08], [-3.72, -6.32, 26.14], [-0.0, -5.93, 6.79], [-0.0, -3.84, 7.17], [-5.37, -6.55, 8.05], [-5.37, -4.42, 8.53], [-5.37, -6.31, 10.25], [-5.38, -4.16, 10.72], [-7.16, -6.91, 11.65], [0.0, -4.77, 12.11], [-0.0, -6.67, 13.82], [-0.0, -4.53, 14.29], [-0.0, -3.69, 15.22], [-5.37, -5.14, 15.69], [-5.37, -7.03, 17.39], [-5.37, -4.89, 17.86], [-5.37, -4.05, 18.79], [-0.0, -5.5, 19.26], [-5.37, -3.81, 20.97], [0.0, -5.26, 21.43], [-0.01, -4.44, 22.38], [-5.38, -5.86, 22.8], [-0.0, -4.2, 24.48], [-5.44, -5.62, 25.04], [-5.52, -4.91, 26.08], [-0.14, -6.32, 26.14], [-2.66, -4.64, 38.01], [-4.46, -2.84, 35.73], [-2.67, -4.64, 33.43], [-4.62, -2.83, 31.1], [-2.42, -4.67, 28.68], [-6.25, -4.64, 38.01], [-0.88, -2.84, 35.73], [-6.25, -4.64, 33.43], [-1.04, -2.82, 31.1], [-6.0, -4.67, 28.68], [-2.66, -1.05, 38.01], [-4.46, -6.43, 35.73], [-2.67, -1.05, 33.43], [-4.3, -6.42, 31.1], [-2.92, -1.09, 28.67], [-6.25, -1.05, 38.01], [-0.88, -6.43, 35.73], [-6.25, -1.05, 33.43], [-0.72, -6.41, 31.1], [-6.5, -1.08, 28.67]], "relaxed_positions_A": [[-5.37, -2.34, 6.79], [-5.37, -0.25, 7.17], [-3.58, -2.96, 8.05], [-3.58, -0.82, 8.53], [-3.58, -2.72, 10.25], [-3.59, -0.57, 10.72], [-5.37, -3.32, 11.65], [-5.37, -1.18, 12.11], [-5.37, -3.08, 13.82], [-5.37, -0.94, 14.29], [-5.37, -0.1, 15.22], [-3.58, -1.55, 15.69], [-3.58, -3.44, 17.39], [-3.58, -1.3, 17.86], [-3.58, -0.46, 18.79], [-5.37, -1.91, 19.26], [-3.58, -0.22, 20.97], [-5.37, -1.67, 21.43], [-5.37, -0.83, 22.36], [-3.59, -2.28, 22.89], [-5.39, -0.77, 24.49], [-3.54, -2.03, 25.08], [-3.38, -1.7, 26.3], [-5.19, -3.04, 26.19], [-1.79, -2.34, 6.79], [-1.79, -0.25, 7.17], [-7.16, -2.96, 8.05], [-7.16, -0.82, 8.53], [-0.0, -2.72, 10.25], [-0.0, -0.57, 10.72], [-1.79, -3.32, 11.65], [-1.79, -1.18, 12.11], [-1.79, -3.08, 13.82], [-1.79, -0.94, 14.29], [-1.79, -0.1, 15.22], [0.0, -1.55, 15.69], [0.0, -3.44, 17.39], [-7.16, -1.3, 17.86], [0.0, -0.46, 18.79], [-1.79, -1.91, 19.26], [0.0, -0.22, 20.97], [-1.79, -1.67, 21.43], [-1.79, -0.83, 22.36], [-7.17, -2.28, 22.89], [-1.81, -0.77, 24.49], [-7.12, -2.03, 25.08], [-6.96, -1.7, 26.3], [-1.61, -3.04, 26.19], [-3.58, -5.93, 6.79], [-3.58, -3.84, 7.17], [-1.79, -6.55, 8.05], [-1.79, -4.42, 8.53], [-1.79, -6.31, 10.25], [-1.79, -4.16, 10.72], [-3.58, -6.91, 11.65], [-3.58, -4.77, 12.11], [-3.58, -6.67, 13.82], [-3.58, -4.53, 14.29], [-3.58, -3.69, 15.22], [-1.79, -5.14, 15.69], [-1.79, -7.03, 17.39], [-1.79, -4.89, 17.86], [-1.79, -4.05, 18.79], [-3.58, -5.5, 19.26], [-1.79, -3.81, 20.97], [-3.58, -5.26, 21.43], [-3.58, -4.42, 22.36], [-1.79, -5.87, 22.89], [-3.56, -4.36, 24.49], [-1.84, -5.62, 25.08], [-1.99, -5.29, 26.3], [-3.77, -6.63, 26.18], [-0.0, -5.93, 6.79], [-0.0, -3.84, 7.17], [-5.37, -6.55, 8.05], [-5.37, -4.42, 8.53], [-5.37, -6.31, 10.25], [-5.38, -4.16, 10.72], [-7.16, -6.91, 11.65], [0.0, -4.77, 12.11], [0.0, -6.67, 13.82], [0.0, -4.53, 14.29], [0.0, -3.69, 15.22], [-5.37, -5.14, 15.69], [-5.37, -7.03, 17.39], [-5.37, -4.89, 17.86], [-5.37, -4.05, 18.79], [0.0, -5.5, 19.26], [-5.37, -3.81, 20.97], [0.0, -5.26, 21.43], [0.0, -4.42, 22.36], [-5.37, -5.87, 22.89], [0.02, -4.36, 24.49], [-5.42, -5.62, 25.08], [-5.58, -5.29, 26.3], [-0.18, -6.63, 26.18], [-2.69, -4.94, 38.32], [-4.48, -3.15, 36.04], [-2.69, -4.95, 33.74], [-4.47, -3.16, 31.33], [-2.61, -4.95, 28.79], [-6.27, -4.94, 38.32], [-0.9, -3.15, 36.04], [-6.27, -4.95, 33.74], [-0.89, -3.16, 31.33], [-6.19, -4.95, 28.78], [-2.69, -1.35, 38.32], [-4.48, -6.74, 36.04], [-2.69, -1.36, 33.74], [-4.5, -6.75, 31.33], [-2.78, -1.37, 28.79], [-6.27, -1.35, 38.32], [-0.9, -6.74, 36.04], [-6.27, -1.36, 33.74], [-0.91, -6.75, 31.33], [-6.36, -1.37, 28.79]], "largest_force_eV_per_A": 0.224}, "run_times": ["structure search with the learned potential PET-MAD and D3 (116 atoms): 406 s on 16 vCPUs (AMD EPYC).", "r²SCAN+rVV10 potentials and edges of a bulk crystal in our DFT code (4 atoms): 5 s on 16 vCPUs (AMD EPYC).", "HSE06 band edges of a bulk crystal in our DFT code (4 atoms): 4 s on 16 vCPUs (AMD EPYC).", "r²SCAN+rVV10 relaxation of a slab in our DFT code, 3 runs (20 to 116 atoms): 122 to 2,736 s each on 16 vCPUs (Intel Xeon).", "r²SCAN+rVV10 single point of a slab in our DFT code, 2 runs (20 to 116 atoms): 175 to 975 s each on 16 vCPUs (Intel Xeon).", "r²SCAN+rVV10 relaxation of a slab in our DFT code (96 atoms): 85 s on 16 vCPUs (Intel Xeon).", "r²SCAN+rVV10 single point of a slab in our DFT code (96 atoms): 217 s on 16 vCPUs (Intel Xeon)."]}